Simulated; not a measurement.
{"reaction": "TiI4 + AlH3 → TiHI3 + AlH2I", "what": "Exchange of ligands in the gas: I on Ti changes places with H on the Al of AlH3.", "about": "One reaction of two uncharged molecules in the gas. The first is a precursor for atomic layer or chemical vapour deposition, a fragment of one or the product of its earlier exchanges, and the other a co-reactant, etchant, by-product or radical that it may meet. Such reactions run where doses overlap, and are only analogues of those on a surface. The reaction was listed by rule, so the same pair may react faster in another way, and its molecules may never have been made. Each is taken as a monomer, though some, such as BH3 and many of Al's, dimerise. Formulas show which atoms are joined, and no multiple bonds.", "method": {"program": "PySCF 2.15.1, in Gaussian basis sets with density fitting. Elements beyond Kr have scalar-relativistic core potentials, and lighter ones no relativity.", "search": "The learned potential OrbMol-v2 searched each molecule's shapes, conformers and spins. It sought the path from random guesses with the bonds half made, and by drawing the free molecules together, and followed each saddle down on both sides. Isomers of one complex are taken to interconvert freely.", "structures": "The lowest few forms of each molecule and the lowest path's saddles were relaxed in ωB97X-D3(BJ), in def2-TZVP with def2-SVP on C and H. So were that path's intermediates, and the reactants' complex and the deepest one where the potential binds them by over 34 kJ/mol, in one whole spin. That functional also gave the harmonic vibrations (by finite differences), the dipoles, the Mayer bond orders and the Hirshfeld charges, whose free atoms are spherical, spin-restricted Hartree–Fock ones.", "energies": "Single points on those structures in def2-TZVPD, with no counterpoise correction. ωB97M-V is the main method, and each molecule has the spin that is lowest in it. Open shells are unrestricted, and so is a singlet saddle, pair's complex or molecule with a partly filled d shell, where ωB97X-D3(BJ) finds that lower. Those states were tested for stability only in that functional, from which the others start. The d⁰ molecules of Cr, Ru and Os were tested too, unless a doubt says otherwise, but are taken as open shells only where all four functionals prefer that by 8 kJ/mol or more, since exact exchange favours it. Other singlet molecules are restricted and untested. r²SCAN has no exact exchange, and usually puts barriers too low. Spin–orbit coupling is left out, but for the levels of free O, OH and halogen atoms, which are from separate first-order PBE0 runs in our DFT code.", "CCSD(T)": "On restricted Hartree–Fock orbitals with a frozen core, in def2-TZVPP, plus MP2's change on going to def2-QZVPP. It isn't extrapolated to a complete basis. Transition metals' outer s and p shells, and the d shells of Ga to Br and In to I, are correlated in these valence bases with no counterpoise correction, which overbinds their saddles and complexes (by up to 26 kJ/mol, or 39%, in a few tests in MP2).", "thermal_terms": "Ideal gases at 1 bar, of rigid rotors with unscaled harmonic vibrations, each in one conformer. The entropy of modes under about 100 cm⁻¹ is damped by Grimme's formula. All the methods share these terms.", "rates": "Transition-state theory from the free reactants over each saddle, with Eckart's tunnelling. That is in series with their meeting, as hard spheres 5 Å across, and with the products' parting, by detailed balance with such a meeting (or for a single product, with its falling apart at kT/h). They're forward rates, in the limit of high pressure, with any complex in a steady state. An error of 10 kJ/mol changes one eightfold at 300 °C. The shared entropies' error can be tenfold too, and isn't in the spread."}, "known_errors": ["Against measurements on small molecules, ωB97M-V missed three of our five marks. Its reaction enthalpies are off by 7 kJ/mol on average (8%) in 27 cases with no transition metal, which passed, and by 20 (24%) in 14 with one, which missed. Its 16 rates of abstraction are off threefold on average, which passed. Its 12 other rates are off twentyfold, and their changes between like cases by 106%, which missed. The worst are its only two of transition metals: Ti(NMe2)4 with NH3 is ten million times too slow, for no known reason, and Fe(CO)4 with H2, which changes spin, 20,000 times too fast. Its 20 activation energies are off by 7 kJ/mol (42%), which missed. In that order CCSD(T), which lacks that Ti case, is off by 6%, 16%, elevenfold, eightfold and 21%. Four more cases have no calculated rate. Nearly all the rates are of silanes and germanes, and none is of Mo, W, Ru, Rh or Ir, nor of an exchange between centres, a silylation, an addition to an oxo or a transfer of O.", "In 47 random cases with a rate, most of them small, a separate search from other random starts gave one over ten times higher in 1 (2%), by 300,000 times, and over ten times lower in 2.", "DFT refines only the potential's lowest saddle for a stage, unless that fails. "], "molecules": {"TiI4": {"spin": "singlet", "reacting_bonds": ["Ti–I 2.49 Å, order 1.33"], "dipole_D": 0.0, "symmetry_number": 12}, "AlH3": {"spin": "singlet", "reacting_bonds": ["Al–H 1.59 Å, order 0.95"], "charges_e": ["Al +0.49"], "dipole_D": 0.0, "symmetry_number": 6}, "TiHI3": {"spin": "singlet", "reacting_bonds": ["Ti–H 1.65 Å, order 0.97"], "dipole_D": 0.35, "symmetry_number": 3}, "AlH2I": {"spin": "singlet", "reacting_bonds": ["Al–I 2.45 Å, order 1.20"], "charges_e": ["Al +0.46"], "dipole_D": 1.02, "symmetry_number": 2}}, "reaction_enthalpy_at_298_K_kJ_mol": {"ωB97M-V": 5.2, "PBE0-D3(BJ)": 22.2, "r²SCAN-D4": 27.2, "CCSD(T)": 28.2, "range": "23.0 kJ/mol, 111% of their mean size", "signs": "agree"}, "of_which_zero_point_kJ_mol": 2.4, "reaction_entropy_at_298_K_J_mol_K": 40.4, "ωB97M-V_reaction_free_energy_at_1_bar_kJ_mol": {"100 °C": -10.5, "200 °C": -15.4, "300 °C": -20.6, "400 °C": -25.8}, "paths": [{"whole_spin": "singlet", "tries": 192, "path": "The lowest that one search found. A lower one may exist.", "another_search": "Those tries were in two searches, and the other's path is 1.2 powers of ten slower at 300 °C in ωB97M-V.", "stages": [{"no_barrier": "On the potential the free reactants can fall together into an intermediate with both the old and the new bonds with no barrier. ωB97X-D3(BJ) single points at 23 places on that approach, from +2 to -113 kJ/mol over those molecules in their lowest spins, show none over 4 kJ/mol, though one between two of them wouldn't show, and that functional and basis tend to bind more than ωB97M-V does."}, {"no_barrier": "On the potential the free products can fall together into an intermediate with both the old and the new bonds with no barrier. ωB97X-D3(BJ) single points at 24 places on that approach, from +1 to -138 kJ/mol over those molecules in their lowest spins, show none over 4 kJ/mol, though one between two of them wouldn't show, and that functional and basis tend to bind more than ωB97M-V does."}], "lowest_complexes_found": [{"what": "an intermediate with both the old and the new bonds", "enthalpy_over_the_free_reactants_at_298_K_kJ_mol": {"ωB97M-V": -97.7, "PBE0-D3(BJ)": -110.7, "r²SCAN-D4": -94.5, "range": "16.2 kJ/mol, 16% of their mean size", "signs": "agree"}, "entropy_at_298_K_J_mol_K": -144.4, "parting": ["Ti–I 2.96 Å, order 0.47", "Al–H 1.67 Å, order 0.54"], "forming": ["Ti–H 1.87 Å, order 0.40", "Al–I 2.51 Å, order 0.90"], "other_bonds_between_the_two": ["Ti–Al 2.59 Å, order 0.50", "Ti–H 1.87 Å, order 0.40"], "charge_on_the_first_reactants_atoms_e": -0.09}]}], "rates": {"caution": "Some of these results are doubtful; see the notes after them.", "no_saddle": "The methods enter only by the reaction's free energy, so their agreement says nothing of the rate's error.", "°C": [100, 200, 300, 400], "log10_rate_constant_cm3_per_molecule_and_s": {"ωB97M-V": [-9.4, -9.3, -9.3, -9.3], "PBE0-D3(BJ)": [-10.6, -9.9, -9.6, -9.4], "r²SCAN-D4": [-11.3, -10.4, -9.9, -9.6], "CCSD(T)": [-11.4, -10.5, -9.9, -9.6], "range": [2.0, 1.2, 0.6, 0.3]}, "ωB97M-V_log10_chance_per_collision": [0.0, 0.0, 0.0, 0.0], "ωB97M-V_limited_at_300_°C_by": "the reactants' meeting, so this is only a ceiling, and the need to line up can make the real rate far lower", "notes_on_the_results": {"caution": ["The other search's path has a saddle, whose enthalpy in ωB97M-V is -32 kJ/mol over the free reactants, and gives a log10 rate constant of -10.5 at 300 °C. The path here may go through as narrow a pass, whose entropy its ceiling leaves out, so the real rate may be as low as that."]}}, "doubts": ["Some of these results are doubtful; see the notes after them."], "notes_on_the_results": {"doubts": ["TiI4 didn't converge in PW6B95-D3(BJ).", "The other search's path has a saddle, whose enthalpy in ωB97M-V is -32 kJ/mol over the free reactants, and gives a log10 rate constant of -10.5 at 300 °C. The path here may go through as narrow a pass, whose entropy its ceiling leaves out, so the real rate may be as low as that."]}, "run_times": ["search over shapes, conformers and spins, with the learned potential OrbMol-v2, 4 runs (4 to 5 atoms): 10 to 17 s each on 4 vCPUs (AMD EPYC, Intel Xeon).", "ωB97X-D3(BJ) relaxations and vibrations, and single points in four functionals, in PySCF, 2 runs (5 atoms): 229 to 1,523 s each on 8 vCPUs (AMD EPYC, Intel Xeon).", "ωB97X-D3(BJ) relaxations and vibrations, and single points in four functionals, in PySCF, 2 runs (4 atoms): 15 to 39 s each on 4 vCPUs (AMD EPYC).", "search for a reaction's path, with the learned potential OrbMol-v2, 2 runs (9 atoms): 208 to 358 s each on 16 vCPUs (AMD EPYC).", "ωB97X-D3(BJ) single points along a path, in PySCF, 3 runs (9 atoms): 539 to 655 s each on 8 vCPUs (AMD EPYC).", "ωB97X-D3(BJ) saddle search and vibrations, and single points in four functionals, in PySCF (9 atoms): 3,144 s on 8 vCPUs (AMD EPYC).", "ωB97X-D3(BJ) relaxation of a complex, its vibrations, and single points in four functionals, in PySCF, 4 runs (9 atoms): 1,298 to 1,843 s each on 8 vCPUs (AMD EPYC).", "CCSD(T) in a triple-zeta basis, and MP2 in that and a quadruple-zeta one, in PySCF (9 atoms): 5,096 s on 32 vCPUs (AMD EPYC).", "CCSD(T) in a triple-zeta basis, and MP2 in that and a quadruple-zeta one, in PySCF, 2 runs (5 atoms): 695 to 2,501 s each on 16 vCPUs (AMD EPYC, Intel Xeon).", "CCSD(T) in a triple-zeta basis, and MP2 in that and a quadruple-zeta one, in PySCF, 2 runs (4 atoms): 7 to 31 s each on 4 vCPUs (AMD EPYC)."]}